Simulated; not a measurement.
{"step": "Al(CH3)* → Al* + CH3*", "face": "IrAl(110)", "method": "r²SCAN+rVV10 single points in two plane-wave PAW programs, our DFT code and VASP 6.6.1 (at 600 eV, mostly on its GW or hard potentials, with real-space projectors and from a rough start in RPBE), on a saddle and the minima on its two sides, as rev-vdW-DF2 made them from a learned potential's path. They share the slab of 64 atoms, the k-mesh and the smearing. Both values are without spin, so that they can be compared. rev-vdW-DF2 found no moment at the saddle, though r²SCAN may have a lower, magnetic state. The minima needn't be the lowest states of the reactants and products, and a star marks what is adsorbed. This tests the programs, and says nothing of the functional's own error.", "bonded": {"before": "Al to 2 Al and 2 Ir", "top": "Al to 1 Ir; C to 1 Ir", "after": "Al to 1 Ir; C to 1 Ir"}, "top_above_the_minimum_before_it_eV": {"our DFT code": 1.884, "VASP": 1.884, "difference": "0.000 eV, 0.0% of their mean size"}, "top_above_the_minimum_after_it_eV": {"our DFT code": -0.023, "VASP": -0.022, "difference": "0.001 eV, of values near zero"}, "run_times": ["r²SCAN+rVV10 single point on a slab in our DFT code, with a search for lower electronic states, 3 runs (69 atoms): 96 to 170 s each on 16 vCPUs (AMD EPYC, Intel Xeon)."]}